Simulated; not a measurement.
{"series": "Wet etching by H₃O⁺ (hydrolysis), with 3 further water molecules: Si–SiH₃, with OH or F on the centre", "what_changes": "the number of F groups on the centre", "about": "These values are gathered from the members' own records, and the series may have further members that aren't given here. A pair of members is compared in the methods that have both. The methods disagree on it if two put it in opposite orders, each by more than any stated margin, and it's otherwise too close to tell if one is within that margin. Signs are counted likewise. A percentage is null where the mean size is within the margin. Agreement between methods doesn't show that they're right.", "quantities": [{"quantity": "the free-energy barrier at 25 °C, in kJ/mol, as the largest rise from the separate reactants, their complex or an intermediate", "methods_and_checks": ["Each cluster is a free molecule, whose name gives the bond that breaks after a dash, or as atoms 1 and 2 of its SMILES, and one step's rate isn't a film's etch rate. The functionals' values are def2-TZVPD single points by PySCF 2.15.1, in SMD water unless another continuum is named, on B3LYP-D4's structures, which a learned potential proposed, and with B3LYP-D4's vibrations. Any CCSD(T) is Psi4 1.11's DLPNO, with MP2's correction to the basis limit and ωB97M-V's solvation. The separate reactants are the cluster alone, and the etchant with its waters, each at 1 mol/L but for water, which is pure. Every method's barrier is along the path whose top is the lowest found by ωB97M-V, though it may start from a minimum beside that path, and every method's highest free energy is on that same path, which needn't be the lowest by the other methods. These calculations missed their check against measurements. ωB97M-V's barriers are 13 kJ/mol (17%) off on average for molecules in water, and order 49 of 53 clearly different pairs rightly, but its differences are about as far off as the measured ones are large. Against films' etch rates it's 27 kJ/mol (30%) off for Si, Ge and their compounds, and 44 (54%) too low for metals' oxides. It orders only 24 of 35 clear pairs of films rightly, and wrongly makes nitride faster than silica in dilute HF, and Ge slower than Si in H₂O₂.", "H₃O⁺ has to stay beside the bond, and one of its own few waters attacks, so its barrier is probably higher than in a bath. ", "Water's own path also runs in such a bath, so a barrier above water's doesn't mean that this etchant slows the step."], "members": [{"member": "Si(OH)₃–SiH₃", "note": "Associative.", "PBE0-D3(BJ)": 138.2, "r²SCAN-D4": 135.2, "LC-ωPBE-D3(BJ)": 156.0, "CCSD(T)": 154.0, "ωB97M-V in C-PCM": 158.2}, {"member": "SiF₃–SiH₃", "note": "Associative.", "PBE0-D3(BJ)": 167.7, "r²SCAN-D4": 157.9, "LC-ωPBE-D3(BJ)": 184.6, "CCSD(T)": 185.0, "ωB97M-V in C-PCM": 202.8}]}, {"quantity": "the path's highest free energy above the separate reactants at 25 °C, in kJ/mol", "methods_and_checks": ["Each cluster is a free molecule, whose name gives the bond that breaks after a dash, or as atoms 1 and 2 of its SMILES, and one step's rate isn't a film's etch rate. The functionals' values are def2-TZVPD single points by PySCF 2.15.1, in SMD water unless another continuum is named, on B3LYP-D4's structures, which a learned potential proposed, and with B3LYP-D4's vibrations. Any CCSD(T) is Psi4 1.11's DLPNO, with MP2's correction to the basis limit and ωB97M-V's solvation. The separate reactants are the cluster alone, and the etchant with its waters, each at 1 mol/L but for water, which is pure. Every method's barrier is along the path whose top is the lowest found by ωB97M-V, though it may start from a minimum beside that path, and every method's highest free energy is on that same path, which needn't be the lowest by the other methods. These calculations missed their check against measurements. ωB97M-V's barriers are 13 kJ/mol (17%) off on average for molecules in water, and order 49 of 53 clearly different pairs rightly, but its differences are about as far off as the measured ones are large. Against films' etch rates it's 27 kJ/mol (30%) off for Si, Ge and their compounds, and 44 (54%) too low for metals' oxides. It orders only 24 of 35 clear pairs of films rightly, and wrongly makes nitride faster than silica in dilute HF, and Ge slower than Si in H₂O₂.", "H₃O⁺ has to stay beside the bond, and one of its own few waters attacks, so its barrier is probably higher than in a bath. ", "Water's own path also runs in such a bath, so a barrier above water's doesn't mean that this etchant slows the step."], "members": [{"member": "Si(OH)₃–SiH₃", "PBE0-D3(BJ)": 138.2, "r²SCAN-D4": 135.2, "LC-ωPBE-D3(BJ)": 156.0, "CCSD(T)": 154.0, "ωB97M-V in C-PCM": 158.2}, {"member": "SiF₃–SiH₃", "PBE0-D3(BJ)": 167.7, "r²SCAN-D4": 157.9, "LC-ωPBE-D3(BJ)": 184.6, "CCSD(T)": 185.0, "ωB97M-V in C-PCM": 202.8}]}]}